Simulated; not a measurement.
{"property": "segregation of a dopant, solute or vacancy to a planar fault", "host": "Au", "host_structure": "fcc", "fault": "top of the slip by 1/6[1 1 -2] on (1 1 1)", "guest": "Bi on a site of Au", "series": ["Guests on sites of Au at the top of the slip by 1/6[1 1 -2] on (1 1 1) in fcc Au"], "definition": "A segregation energy is that of the cell with the guest at a site, less that with it at the reference, 10.8 Å from the fault's middle. A negative one means that the fault binds the guest. The crystal has slipped by 0.55 of the vector, where its energy is highest, so a negative one lowers the barrier to slip.", "method": "r²SCAN, with plane waves and PAW, in a fixed periodic cell of 108 sites, in which the faults lie 22 Å apart and the guest 10.1 Å from its images. The learned potential PET-MAD, which knows no charge, relaxed 15 starts, with the guest or its neighbours pushed off each site. r²SCAN relaxed every atom, from each ideal site, keeping each start's symmetry, with each atomic plane's centre held sideways. The plane waves faded out smoothly about a cutoff of 420 eV, with Gaussian smearing of 0.2 eV, and energies are taken to zero width. It was relaxed on 4×4×1 k-points, and its energy is on 6×6×2. The DFT code's search for lower electronic states ran on each final structure, on the coarser mesh, and included magnetic ones. PBEsol and RPBE repeated the main sites as single points on r²SCAN's structures, at 330 and 330 eV. The structures were scaled by 0.990 for PBEsol and 1.018 for RPBE, which brings the pure host to that functional's own volume. There is no spin–orbit coupling, and no vibration or temperature. Neighbours are listed out to 3.56 Å, or to 1.22 times the nearest one's distance if that is more.", "known_errors": "These segregation energies haven't been checked against measurements. Wider or longer cells, or denser k-meshes, moved the energies of ten substitutional solutes in nonmagnetic elemental metals by 0.005 eV (5%) on average, and at most by 0.02. Larger cells weren't tried in compounds. A search with three times the starts and no symmetry changed one of 13 cases drawn at random, none of them an interstitial, by over 0.01 eV. That was Ni in TiN, by 0.06, which can leave its site in several directions. A metal's expansion is an estimate, corrected by the finer mesh's stress and a guessed stiffness, and can differ by 0.05 Å from its relaxed structure's.", "segregation_energy_on_the_site_nearest_the_fault's_middle_eV": {"r2SCAN": -0.153, "PBEsol": -0.175, "RPBE": -0.131}, "agreement": "The methods agree on the sign. They span 0.044, or 29% of their mean size.", "sites": [{"height_ang": -1.23, "segregation_energy_eV": {"r2SCAN": -0.153, "PBEsol": -0.175, "RPBE": -0.131}, "r2SCAN": {"without_the_guest": {"neighbours_ang": "2 Au at 2.857, 6 Au at 2.916, 3 Au at 2.924, 1 Au at 3.462", "bader_charge_e": 0.0}, "neighbours_ang": "2 Au at 2.946, 2 Au at 2.976, 2 Au at 2.996, 2 Au at 3.011, 1 Au at 3.038, 2 Au at 3.058, 1 Au at 3.419, 1 Au at 3.542", "move_off_the_site_ang": 0.07, "bader_charge_e": 0.8, "segregation_on_the_coarser_mesh_eV": -0.17}}, {"height_ang": -3.62, "segregation_energy_eV": {"r2SCAN": -0.036, "PBEsol": -0.051, "RPBE": -0.031}, "r2SCAN": {"without_the_guest": {"neighbours_ang": "9 Au at 2.916, 3 Au at 2.924", "bader_charge_e": 0.0}, "neighbours_ang": "4 Au at 2.983, 2 Au at 2.988, 3 Au at 3.017, 3 Au at 3.028", "move_off_the_site_ang": 0.02, "bader_charge_e": 0.81, "segregation_on_the_coarser_mesh_eV": -0.043}}, {"height_ang": -6.0, "segregation_energy_eV": {"r2SCAN": -0.002}, "r2SCAN": {"without_the_guest": {"neighbours_ang": "12 Au at 2.916", "bader_charge_e": 0.0}, "neighbours_ang": "6 Au at 2.984, 6 Au at 3.018", "move_off_the_site_ang": 0.0, "bader_charge_e": 0.81, "segregation_on_the_coarser_mesh_eV": -0.006}}, {"height_ang": -8.38, "segregation_energy_eV": {"r2SCAN": 0.005}, "r2SCAN": {"without_the_guest": {"neighbours_ang": "12 Au at 2.916", "bader_charge_e": 0.0}, "neighbours_ang": "6 Au at 2.984, 6 Au at 3.017", "move_off_the_site_ang": 0.0, "bader_charge_e": 0.81, "segregation_on_the_coarser_mesh_eV": 0.008}}, {"height_ang": -10.76, "role": "the reference", "stands_at_eV": 0.0, "r2SCAN": {"without_the_guest": {"neighbours_ang": "12 Au at 2.917", "bader_charge_e": 0.0}, "neighbours_ang": "6 Au at 2.984, 6 Au at 3.017", "move_off_the_site_ang": 0.0, "bader_charge_e": 0.81}}], "change_in_the_fault's_energy_for_each_percent_of_those_sites_mJ_per_m2": {"about": "It's an estimate for dilute guests spread at random, with no segregation. One part sums the energies on the 6 atomic planes of Au nearest the fault, and is uncertain by about 0.7, from the reference alone. The other is from the fault's own stress, as each per cent changes the lattice by +0.215%, taken as alike along all axes.", "r2SCAN": -3.0, "its_parts": {"from_the_sites": -8.3, "from_the_lattice": 5.3}}, "relaxation_volume_at_the_reference_from_the_cell's_pressure_r2SCAN_ang3": 11.4, "clean_fault_r2SCAN": {"energy_mJ_per_m2": 76.1, "expansion_along_the_normal_ang": 0.09, "volume_for_each_site_ang3": 17.62}, "perfect_crystal_r2SCAN": {"space_group": "Fm-3m (225)", "unstrained_cell_to_which_the_indices_refer": {"a_ang": 4.124, "b_ang": 4.124, "c_ang": 4.124, "alpha": 90.0, "beta": 90.0, "gamma": 90.0}, "bulk_modulus_at_fixed_shape_and_sites_GPa": 154}, "structures_r2SCAN": {"about": "The atoms are those nearest the guest, in Å from it, with z along the fault's normal.", "cell_ang": [[8.749, -5.051, 0.0], [0.0, 10.103, 0.0], [0.802, 0.463, 21.524]], "at_a_height_of_-1.23_ang": ["Bi 0.000 0.000 0.000", "Au 0.845 -1.267 2.521", "Au -0.675 1.366 2.521", "Au 1.518 -2.559 -0.046", "Au -1.457 2.594 -0.046", "Au -1.516 -2.583 -0.075", "Au -2.995 -0.021 -0.075", "Au 1.505 2.607 -0.086", "Au 3.010 0.000 -0.086", "Au -1.476 -0.852 -2.514", "Au 1.501 -0.851 -2.525", "Au 0.013 1.725 -2.525", "Au -2.098 -1.211 2.414", "Au 2.263 1.306 2.391", "Au 0.013 -3.330 -2.455", "Au -2.877 1.676 -2.455", "Au 2.904 1.677 -2.477", "Au -0.640 -3.734 2.400", "Au -3.554 1.312 2.400", "Au 3.727 -1.217 2.399", "Au 0.810 3.836 2.399", "Au -0.655 -0.378 4.829", "Au 0.018 -5.021 -0.065", "Au -4.340 2.526 -0.065", "Au 2.287 -3.767 2.420", "Au -2.119 3.864 2.420", "Au 4.366 2.521 -0.081", "Au 2.950 -3.363 -2.473", "Au -1.437 4.236 -2.473", "Au -4.390 -0.852 -2.487"], "at_the_reference": ["Bi 0.000 0.000 0.000", "Au 1.492 -2.583 0.000", "Au -1.492 2.583 0.000", "Au 1.493 2.584 0.001", "Au 2.984 0.001 0.001", "Au -1.493 -2.584 -0.001", "Au -2.984 -0.001 -0.001", "Au 1.498 0.865 2.472", "Au -1.498 -0.865 -2.472", "Au 0.000 -1.730 2.472", "Au 1.498 -0.865 -2.472", "Au -1.498 0.865 2.472", "Au 0.000 1.730 -2.472", "Au 0.000 -3.344 -2.392", "Au 2.897 -1.672 2.392", "Au -2.897 1.672 -2.392", "Au 0.000 3.344 2.392", "Au 2.896 1.672 -2.394", "Au -2.896 -1.672 2.394", "Au -4.375 -2.526 0.000", "Au 0.000 -5.051 0.000", "Au -4.375 2.526 0.000", "Au 1.453 -4.234 2.404", "Au 2.940 -3.375 -2.404", "Au -2.940 3.375 2.404", "Au -1.453 4.234 -2.404", "Au 2.940 3.376 2.405", "Au -4.394 -0.858 -2.405", "Au 4.394 0.858 2.405", "Au -2.940 -3.376 -2.405"]}, "run_times": ["r²SCAN relaxation of the perfect crystal, in the DFT code (1 atoms): 12 s on 8 vCPUs (AMD EPYC).", "r²SCAN single points of the perfect crystal, in the DFT code (9 atoms): 137 s on 8 vCPUs (AMD EPYC).", "r²SCAN relaxations and single points along a slip, in the DFT code, 2 runs (9 atoms): 99 to 1,285 s each on 16 vCPUs (AMD EPYC).", "a search of a guest's sites and forms on the learned potential PET-MAD (108 atoms): 35 s on 16 vCPUs (Intel Xeon).", "r²SCAN runs of the wide cell without a guest, in the DFT code, 2 runs (108 atoms): 68 to 742 s each on 16 vCPUs (AMD EPYC).", "r²SCAN relaxation and single point of a guest at one site, in the DFT code, 5 runs (108 atoms): 1,571 to 3,881 s each on 16 vCPUs (AMD EPYC 9755, Intel Xeon).", "PBEsol search for the perfect crystal's volume, in the DFT code (1 atoms): 5 s on 8 vCPUs (AMD EPYC).", "PBEsol single points on r²SCAN's structures, in the DFT code, 3 runs (108 atoms): 584 to 726 s each on 16 vCPUs (AMD EPYC, AMD EPYC 9755, Intel Xeon 6975P-C).", "RPBE search for the perfect crystal's volume, in the DFT code (1 atoms): 5 s on 8 vCPUs (AMD EPYC).", "RPBE single points on r²SCAN's structures, in the DFT code, 3 runs (108 atoms): 513 to 791 s each on 16 vCPUs (AMD EPYC 9755, Intel Xeon, Intel Xeon 6975P-C)."]}